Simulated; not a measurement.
{"material": "amorphous Al₅₈La₃₃Si₉ oxide", "family": "silicate, aluminate and oxynitride glasses", "design": {"Al": 58, "Mg": 0, "Sr": 0, "La": 33, "Y": 0, "Sc": 0, "Ta": 0, "Ti": 0, "nitrogen": 0}, "nominal_atomic_percent": {"Al": 22.79, "La": 12.97, "Si": 3.54, "O": 60.71}, "method": "One small cell of this glass, which a learned potential quenched from the melt. r²SCAN in the DFT code relaxed the atoms without spin, in a cell whose volume the potential had set, and HSE06 was run on the result. A gap lies between a cell's highest filled and lowest empty levels at Γ, so tail and defect states count. The formation energy is from the elements' crystals and O₂ and N₂ molecules, with no correction. The quench is many orders of magnitude faster than any real melt's, and the glass has no hydrogen or pores, so a deposited film may be denser or lighter. This composition may crystallise or unmix when it is really melted.", "check_against_measurements": "None of these values has been checked against measurements.", "atoms_in_the_cell": {"Al": 18, "La": 10, "O": 48, "Si": 3}, "shows_crystalline_order": false, "formation_energy_ev_per_atom": -3.307, "r2scan_gap_ev": 3.986, "hse06_gap_ev": 5.121, "relaxation": {"converged": true, "steps": 7, "energy_change_ev": -0.077, "largest_force_left_ev_per_angstrom": 0.017}, "structure_from_the_learned_potential": {"cubic_cell_side_angstrom": 10.284, "positions_angstrom": {"Al": [[9.035, 5.639, 1.105], [7.558, 6.852, 8.942], [0.394, 9.424, 5.492], [2.892, 3.064, 3.955], [8.243, 6.041, 6.232], [9.065, 3.135, 6.862], [0.806, 10.183, 8.738], [0.612, 9.706, 2.704], [2.783, 8.832, 7.139], [6.758, 5.302, 3.499], [0.971, 4.04, 1.609], [5.958, 2.227, 4.664], [6.208, 4.541, 0.851], [4.594, 4.891, 5.558], [8.508, 8.939, 0.3], [0.585, 4.453, 9.012], [10.205, 2.103, 4.012], [0.334, 6.721, 7.21]], "La": [[7.853, 10.159, 7.183], [2.308, 1.894, 6.918], [1.507, 6.314, 4.068], [4.906, 9.459, 9.724], [3.657, 5.652, 9.177], [6.136, 3.109, 8.198], [9.22, 1.895, 0.135], [3.726, 9.806, 3.675], [3.106, 2.049, 0.489], [7.744, 8.827, 3.706]], "O": [[1.337, 8.001, 6.52], [1.35, 5.909, 8.379], [6.093, 8.959, 5.639], [0.385, 3.427, 7.609], [4.919, 0.697, 1.45], [3.045, 4.564, 4.844], [3.008, 10.076, 5.935], [10.048, 5.964, 5.716], [3.318, 7.352, 2.892], [8.354, 2.036, 8.186], [1.196, 8.644, 4.024], [7.079, 8.64, 9.213], [9.091, 2.567, 5.234], [6.697, 6.842, 7.172], [1.791, 4.097, 10.258], [7.591, 6.434, 4.532], [5.917, 4.075, 4.536], [7.45, 0.154, 0.944], [0.256, 5.588, 2.096], [2.499, 3.581, 2.362], [7.683, 4.931, 2.013], [6.717, 1.267, 3.313], [2.091, 0.16, 2.1], [6.676, 5.422, 9.629], [4.781, 6.609, 5.359], [4.666, 3.972, 0.072], [6.369, 1.668, 6.265], [4.224, 1.965, 4.273], [10.071, 0.346, 4.001], [8.538, 7.118, 0.288], [9.497, 9.08, 1.839], [8.983, 8.897, 5.659], [9.516, 9.803, 9.397], [5.672, 8.366, 2.561], [4.406, 4.356, 7.226], [10.212, 2.712, 2.281], [7.885, 4.432, 6.911], [1.168, 1.458, 9.464], [4.374, 7.333, 0.444], [4.422, 1.322, 8.837], [6.788, 2.67, 0.935], [9.53, 4.377, 10.197], [5.422, 5.688, 2.27], [4.34, 8.0, 7.527], [8.996, 6.816, 7.847], [1.533, 2.299, 4.741], [2.357, 9.327, 8.768], [0.501, 0.239, 6.975]], "Si": [[4.677, 7.162, 2.055], [6.44, 1.239, 1.691], [5.513, 7.634, 6.374]]}}, "structure_relaxed_by_dft": {"cubic_cell_side_angstrom": 10.284, "positions_angstrom": {"Al": [[9.028, 5.63, 1.102], [7.547, 6.859, 8.943], [0.424, 9.417, 5.476], [2.891, 3.094, 3.976], [8.248, 6.044, 6.237], [9.078, 3.148, 6.855], [0.808, 10.144, 8.743], [0.619, 9.706, 2.693], [2.787, 8.798, 7.125], [6.759, 5.304, 3.503], [0.965, 4.043, 1.625], [5.947, 2.228, 4.657], [6.204, 4.545, 0.846], [4.598, 4.913, 5.571], [8.496, 8.942, 0.303], [0.572, 4.473, 9.011], [10.212, 2.091, 4.025], [0.339, 6.704, 7.195]], "La": [[7.912, 10.182, 7.181], [2.32, 1.871, 6.952], [1.495, 6.295, 4.061], [4.85, 9.474, 9.699], [3.663, 5.652, 9.204], [6.142, 3.12, 8.199], [9.243, 1.893, 0.121], [3.697, 9.783, 3.659], [3.095, 2.058, 0.524], [7.745, 8.84, 3.725]], "O": [[1.354, 7.972, 6.494], [1.36, 5.917, 8.382], [6.11, 8.968, 5.65], [0.386, 3.432, 7.619], [4.926, 0.709, 1.415], [3.046, 4.585, 4.878], [2.979, 10.056, 5.93], [10.045, 5.941, 5.712], [3.322, 7.35, 2.9], [8.361, 2.037, 8.182], [1.225, 8.636, 4.002], [7.073, 8.659, 9.214], [9.09, 2.545, 5.242], [6.708, 6.847, 7.176], [1.769, 4.066, 10.257], [7.598, 6.443, 4.523], [5.921, 4.085, 4.551], [7.469, 0.191, 0.927], [0.236, 5.584, 2.105], [2.489, 3.644, 2.397], [7.676, 4.916, 2.013], [6.707, 1.289, 3.289], [2.093, 0.167, 2.084], [6.639, 5.434, 9.62], [4.79, 6.63, 5.361], [4.652, 3.97, 0.08], [6.351, 1.67, 6.256], [4.214, 1.973, 4.259], [10.101, 0.331, 4.009], [8.517, 7.122, 0.303], [9.495, 9.087, 1.843], [9.006, 8.874, 5.652], [9.512, 9.799, 9.402], [5.684, 8.353, 2.56], [4.426, 4.379, 7.243], [10.235, 2.683, 2.271], [7.891, 4.435, 6.909], [1.193, 1.419, 9.449], [4.364, 7.331, 0.46], [4.338, 1.328, 8.821], [6.781, 2.682, 0.906], [9.518, 4.386, 10.188], [5.411, 5.678, 2.278], [4.358, 8.014, 7.521], [9.012, 6.81, 7.869], [1.539, 2.31, 4.751], [2.354, 9.29, 8.751], [0.473, 0.205, 6.987]], "Si": [[4.682, 7.156, 2.065], [6.443, 1.255, 1.667], [5.535, 7.639, 6.376]]}}, "run_times": ["a learned potential's quench at 7 K/ps in LAMMPS, 4 melts to a run, 4 runs (397 to 402 atoms): 3,218 to 4,035 s each on 4 vCPUs (AMD EPYC).", "a learned potential's quench of 6 small cells in LAMMPS (79 atoms): 164 s on 4 vCPUs (AMD EPYC).", "r²SCAN relaxation, 6 runs (79 to 81 atoms): 38 to 178 s each on 16 vCPUs (Intel Xeon).", "r²SCAN single point, 6 runs (79 to 81 atoms): 9 to 16 s each on 16 vCPUs (Intel Xeon).", "HSE06 single point, 6 runs (79 to 81 atoms): 18 to 21 s each on 16 vCPUs (Intel Xeon)."]}